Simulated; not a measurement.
{"property": "nucleation of a metal on a surface: a small cluster, flat against heaped", "metal": "Cu", "atoms": 5, "substrate": "Cu(111)", "series": ["Cu clusters on Cu(111), by the number of atoms", "Clusters of 5 atoms on Cu(111), by the metal", "Clusters of 5 Cu atoms, by the substrate"], "slab": "The slab was cut from the bulk crystal, and its lowest 32 atoms are held. Its cell has 64 atoms.", "method": "Plane-wave PAW DFT, with a dipole correction, a 3×3 k-mesh and 0.15 eV of Gaussian smearing, from which the energies are extrapolated to none. r²SCAN+rVV10 (cutoff 450 eV) chose the structures. RPBE (420 eV) and PBEsol (420 eV) relaxed those again wherever they give a value, with no wider search. Each of these has its own lattice constant. In the DFT code each final energy had a search for lower electronic states with collinear spins, which doesn't try every magnetic order. There is no spin–orbit, zero-point or thermal term, and no vibrations were calculated. The free atom is in each method's lowest state, which needn't be the real atom's.", "search": "The learned potentials PET-MAD-S v1.6.0 and PET-OMat-S v1.0.0 (with D3) relaxed 200 random, grown and altered starts, and any that split or came within 4.3 Å of its periodic image was dropped. r²SCAN+rVV10 at 450 eV on a 2×2 k-mesh shifted off Γ began to relax 14 of their low structures, and went on with 6, of which 3 had the full settings. A potential also chose some of the relaxations' steps, but every structure here ends on DFT's own forces (at most 0.06 eV/Å, or 0.08 in the other relaxed methods).", "definitions": "A cluster is heaped if an atom sits on top of others, or stands over 1.2 Å above one and clearly further from the slab, so an upright one counts. Any other is called flat, and can be tilted, puckered or even three-dimensional. Either may be a saddle. One under which a bond of the slab has parted counts apart, as reacted. Reactions, alloying and defects weren't searched for. But for their difference, the energies are of the lower of flat and heaped, and a positive binding is a gain.", "known_errors": "This method missed our own marks against measurements. In r²SCAN+rVV10, dimers' binding on metals had a median error of 47% (0.09 eV; always guessing the measured median gives 34%), too strong in 6 of 14, with the right sign in 10 of 11 changes over 0.1 eV. Lone atoms' binding, nearly all on metals, had a median error of 26% (0.53 eV; always guessing the measured median gives 15%), too strong in 21 of 26, with the right sign in 48 of 62 changes over 0.1 eV. Whether the flat cluster of six is the lower gave the observed wetting in 50 of 59 pairs, and wrongly said 'wets' in 9 and 'does not wet' in 0, while guessing that metals alone are wetted gets 50. No nitride, silica or passivated face was among these. A search of twice the effort from another seed, on 25 random pairs of this sort, ended over 0.1 eV lower for 8 of 129 structures and as much higher for 1 (by at most 1.2 eV, or 11% of that one's binding against free atoms). It found 6 forms that the first hadn't, and missed 3. With a denser mesh (and a metal one layer thicker) or a wider sheet, the binding per atom of 12 clusters of four against free atoms moved by at most 0.09 eV (2%). Heaped less flat moved by at most 0.11 eV (10% of its mean size), but for one case whose new search missed the lowest heap, by 2.0 eV.", "energies_eV": {"heaped less flat, for the whole cluster (positive if flat is lower)": {"r²SCAN+rVV10": 0.59, "RPBE": 0.34, "PBEsol": 0.55}, "binding per atom, against lone adatoms": {"r²SCAN+rVV10": 0.37, "RPBE": 0.26, "PBEsol": 0.39}, "binding of the last atom, against a lone adatom": {"r²SCAN+rVV10": 0.63, "RPBE": 0.46, "PBEsol": 0.65}, "energy per atom over the bulk metal": {"r²SCAN+rVV10": 0.57, "RPBE": 0.44, "PBEsol": 0.57}, "binding per atom, against free atoms": {"r²SCAN+rVV10": 3.56, "RPBE": 2.6, "PBEsol": 3.51}, "binding against two clusters, of 3 and 2 atoms": {"r²SCAN+rVV10": 0.96, "RPBE": 0.72, "PBEsol": 0.99}}, "agreement_on_the_sign": {"heaped less flat, for the whole cluster (positive if flat is lower)": "all 3 methods agree", "binding per atom, against lone adatoms": "all 3 methods agree"}, "structures_in_r²SCAN+rVV10": {"surface_cell_ang": [[10.07, 0.0], [5.04, 8.72]], "flat": {"shape": "planar", "raised_atoms": 0, "distances_between_neighbours_ang": [2.44, 2.44, 2.44, 2.44, 2.44, 2.45, 2.45], "each_atom's_nearest_in_the_slab_ang": ["Cu 2.38, Cu 2.40, Cu 2.43", "Cu 2.41, Cu 2.43, Cu 2.44", "Cu 2.46, Cu 2.46, Cu 2.48", "Cu 2.42, Cu 2.43, Cu 2.44", "Cu 2.38, Cu 2.40, Cu 2.43"], "heights_over_the_clean_slab's_highest_atom_but_H_ang": [1.89, 1.92, 1.94, 1.92, 1.89], "largest_move_of_a_slab_atom_but_H_ang": 0.07, "bader_charge_e": 0.04, "atoms'_Hirshfeld_moments_muB": [0.0, 0.0, 0.0, 0.0, 0.0], "moment_of_the_cell_muB": 0.0, "work_function_eV": 4.35, "binding_within_the_cluster_lifted_off_and_frozen_eV": 9.02, "binding_of_that_frozen_cluster_to_the_slab_eV": 8.78, "distance_to_its_periodic_image_ang": 5.2, "atoms_from_its_middle_ang": ["Cu -2.45 -0.84 -0.02", "Cu -1.22 1.27 0.01", "Cu 0.00 -0.85 0.03", "Cu 1.22 1.27 0.01", "Cu 2.45 -0.85 -0.02"], "nearest_slab_atoms_ang": ["Cu 1.26 -1.64 -1.93", "Cu -1.26 -1.64 -1.93", "Cu -2.56 0.62 -1.92", "Cu 2.56 0.62 -1.92", "Cu 0.00 0.61 -1.97", "Cu -3.79 -1.59 -1.90", "Cu 3.79 -1.59 -1.90", "Cu 1.26 2.81 -1.88", "Cu -1.26 2.81 -1.88"]}, "heaped": {"shape": "three-dimensional", "raised_atoms": 1, "distances_between_neighbours_ang": [2.39, 2.39, 2.39, 2.39, 2.45, 2.45, 2.49, 2.49], "each_atom's_nearest_in_the_slab_ang": ["Cu 2.38, Cu 2.46, Cu 2.46", "Cu 2.38, Cu 2.46, Cu 2.46", "Cu 2.38, Cu 2.45, Cu 2.46", "Cu 2.38, Cu 2.45, Cu 2.46", "Cu 3.88"], "heights_over_the_clean_slab's_highest_atom_but_H_ang": [1.91, 1.91, 1.9, 1.9, 3.53], "largest_move_of_a_slab_atom_but_H_ang": 0.12, "bader_charge_e": 0.07, "atoms'_Hirshfeld_moments_muB": [0.0, 0.0, 0.0, 0.0, 0.0], "moment_of_the_cell_muB": 0.0, "work_function_eV": 4.36, "binding_within_the_cluster_lifted_off_and_frozen_eV": 8.75, "binding_of_that_frozen_cluster_to_the_slab_eV": 8.46, "distance_to_its_periodic_image_ang": 6.8, "atoms_from_its_middle_ang": ["Cu -1.69 0.44 -0.32", "Cu -0.47 -1.68 -0.32", "Cu 0.46 1.68 -0.33", "Cu 1.69 -0.44 -0.33", "Cu 0.00 0.00 1.30"], "nearest_slab_atoms_ang": ["Cu 0.64 -1.13 -2.35", "Cu -0.66 1.12 -2.35", "Cu 1.92 1.11 -2.22", "Cu 0.63 3.28 -2.19", "Cu 3.15 -1.10 -2.20", "Cu -1.93 -1.11 -2.22", "Cu -3.16 1.08 -2.19", "Cu -0.64 -3.28 -2.19", "Cu -1.89 3.26 -2.17", "Cu 1.88 -3.26 -2.17"]}}, "lone_adatom": {"binding_against_the_free_atom_eV": {"r²SCAN+rVV10": 3.19, "RPBE": 2.34, "PBEsol": 3.11}, "in_r²SCAN+rVV10": {"each_atom's_nearest_in_the_slab_ang": ["Cu 2.35, Cu 2.35, Cu 2.35"], "heights_over_the_clean_slab's_highest_atom_but_H_ang": [1.81], "largest_move_of_a_slab_atom_but_H_ang": 0.04, "bader_charge_e": 0.04, "atoms'_Hirshfeld_moments_muB": [0.0], "moment_of_the_cell_muB": 0.0, "work_function_eV": 4.52}}, "free_atom's_unpaired_electrons": {"r²SCAN+rVV10": 1.0, "RPBE": 1.0, "PBEsol": 1.0}, "bulk_metal_cohesive_energy_eV": {"r²SCAN+rVV10": 4.14, "RPBE": 3.04, "PBEsol": 4.08}, "clean_slab_in_r²SCAN+rVV10": {"work_function_eV": 4.93}, "other_runs": "Those of the lone adatom, the clean slab and the other references are in this pair's record of two atoms, and each smaller cluster's in its own.", "run_times": ["search for a cluster's structures on the learned potential PET-MAD-S v1.6.0 (69 atoms): 313 s on 8 vCPUs (AMD EPYC).", "search for a cluster's structures on the learned potential PET-OMat-S v1.0.0 (69 atoms): 288 s on 8 vCPUs (AMD EPYC).", "r²SCAN+rVV10 points of a first look at a cluster (first steps chosen on PET-MAD-S v1.6.0, corrected to them), in the DFT code, 7 runs (69 atoms): 61 to 88 s each on 8 vCPUs (AMD EPYC).", "r²SCAN+rVV10 points of a first look at a cluster (first steps chosen on PET-OMat-S v1.0.0, corrected to them), in the DFT code, 7 runs (69 atoms): 64 to 114 s each on 8 vCPUs (AMD EPYC).", "r²SCAN+rVV10 points that relax a cluster, with the search for lower states (first steps chosen on PET-MAD-S v1.6.0, corrected to them), in the DFT code, 3 runs (69 atoms): 456 to 645 s each on 16 vCPUs (AMD EPYC).", "RPBE points that relax a cluster, with the search for lower states (first steps chosen on PET-MAD-S v1.6.0, corrected to them), in the DFT code, 2 runs (69 atoms): 338 to 382 s each on 16 vCPUs (AMD EPYC).", "PBEsol points that relax a cluster, with the search for lower states (first steps chosen on PET-MAD-S v1.6.0, corrected to them), in the DFT code, 2 runs (69 atoms): 245 to 322 s each on 16 vCPUs (AMD EPYC).", "r²SCAN+rVV10 single points of a cluster lifted off its slab, with the search for lower states, in the DFT code, 2 runs (5 atoms): 80 to 96 s each on 8 vCPUs (AMD EPYC)."]}